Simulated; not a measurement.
{"formula": "SrCa6O(PO4)4", "space_group": "R-3m", "property": "Bader charges", "method": {"name": "r²SCAN, with Bader's analysis of the density", "program": "our DFT code", "known_error": "In our tests on over 100 crystals, our DFT code's and VASP's mean charges of an element differed by 0.01 e in the median, and by about 0.3 e at most, in perchlorates, where our DFT code's match a calculation with all the electrons."}, "notes": ["Sites are numbered by element in the order of the structure's list, and are given only where an element's atoms differ by 0.05 e or more.", "A Bader charge is not an oxidation state: in a salt it's usually smaller, and in an alloy it also counts how the atoms share the space.", "Our own script averages the atoms' charges, and gives any maximum of the density on a bond between two like atoms of a non-metal or metalloid to those atoms.", "The remaining notes are on the crystal's structure and ground state.", "The gap in r²SCAN is typically 20 to 30% too narrow, by our tests."], "structure": {"cell": {"a": 7.046, "c": 25.005}, "sites": [["Sr", "3a", 0, 0, 0], ["Ca", "18h", 0.1556, 0.8444, 0.4358], ["P", "6c", 0, 0, 0.1323], ["P", "6c", 0, 0, 0.3177], ["O", "3b", 0, 0, 0.5], ["O", "6c", 0, 0, 0.1942], ["O", "6c", 0, 0, 0.3798], ["O", "18h", 0.1191, 0.8809, 0.1133], ["O", "18h", 0.1186, 0.8814, 0.7039]], "relaxed_in": "r²SCAN", "starting_structure": "a guess, made by putting other elements into another crystal's structure, and relaxing or resizing it with learned potentials"}, "values": {"mean_charges_e": {"Sr": 1.75, "Ca": 1.63, "P": 3.87, "O": -1.59}, "charges_of_unlike_sites_e": {"O1": -1.51, "O2": -1.6, "O3": -1.59, "O4": -1.6, "O5": -1.59}, "mean_basin_volumes_Å3": {"Sr": 18.7, "Ca": 11.5, "P": 2.8, "O": 15.3}}, "ground_state": {"method": "r²SCAN", "program": "our DFT code", "energy_above_hull_meV_per_atom": 0, "magnetic_order": "none"}, "run_times": {"this_property": ["Our DFT code, r²SCAN single point with Bader charges (28 atoms, 128 k-points): 15 s on 16 vCPUs (AMD EPYC)."]}}